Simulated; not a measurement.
{"property": "ideal tensile strength", "host": "Mo", "host_structure": "bcc", "load": "tension along [1 0 0]", "guest": "Ni on 1 of 16 Mo sites", "cell": "Mo15Ni", "series": ["The ideal strength of bcc Mo in tension along [1 0 0], with a guest on 1 of 16 Mo sites", "The ideal strength of bcc Mo in tension along [1 0 0], by its share of Ni on Mo sites"], "definition": "The crystal is stretched along [1 0 0], which is z, with its atoms and the other five stresses relaxed. The x axis is along [0 1 0]. The guests form an ordered, neutral superlattice, whether or not so much would dissolve. Its planes of guests can set the peak, so a random solution's strength may be quite different. The ideal strength is the first peak of the true stress against the engineering strain, along a path that keeps the cell's periodicity and the symmetry that the load leaves. It is an upper bound for a crystal with no defects, and real ones usually fail far below it.", "method": "r²SCAN, PBEsol and RPBE each relaxed the crystal and followed its own path, in VASP 6.6.1 (a patched build), in a cell of 16 atoms with 432 k-points and Methfessel–Paxton smearing of 0.2 eV. All values are from plane waves to 600 eV and the PAW datasets Mo_sv_GW and Ni_sv_GW. Stresses were corrected for the basis's Pulay stress. An optimiser of ours relaxed whatever the load's symmetry leaves free, until what was left should change the stress by about 1% or 0.02 GPa, though a point, even the peak, can be some 6% high where the crystal is about to give way. The highest point was then nudged, within that symmetry, and relaxed again more tightly. A fall of under 2% or 0.12 GPa isn't counted as a peak. The peak is the highest calculated point, so its strain can be off by half a step, and its stress can be about 2% low. The runs had no spin, and at the highest stress a start from parallel moments found no lower state. With no load, the cell was also relaxed from a shake, which found nothing over 0.015 eV lower. The pure host's path, on its own usual k-mesh, was tested near its highest stress, and further back if it was unstable there. The test took the phonons by finite displacements (Phonopy), at the 32 wavevectors of a supercell of 32 atoms with 216 k-points, and long waves in every direction from the elastic constants under that stress. It misses instabilities at other wavevectors, and any that has healed by that strain. Wavevectors are in the conventional cell's reciprocal vectors. There is no spin–orbit coupling, zero-point motion or temperature.", "known_errors": "Values of this sort haven't been checked against measurements. In a sample of cases, a finer k-mesh with less smearing moved most peaks by under 1%, but several metals' by up to 7%. Where a curve pauses, the mesh can also decide whether that pause counts as the first peak, and so change the value severalfold. Single points in a second code, our DFT code, on the same structures gave most peak stresses within 2%, and all over 1 GPa within 6%. A metal's first slope is less certain than its peak. In tests of a metal with a guest, the finer mesh moved changes from the pure host of under 20% by up to 2 percentage points, so a smaller change means little.", "peak_stress_GPa": {"r2SCAN": 25.4, "PBEsol": 23.9, "RPBE": 21.8}, "agreement": "The methods span 3.6 GPa, or 15% of their mean size.", "strain_at_the_peak_percent": {"r2SCAN": 12.5, "PBEsol": 11.2, "RPBE": 11.9}, "how_the_path_ends": {"r2SCAN, PBEsol and RPBE": "The stress passes through a smooth peak."}, "earlier_instability": "Whether a distortion that the path forbids sets in earlier wasn't tested. In r²SCAN, in the pure host, no tested phonon or long wave is clearly unstable at a strain of 12.5%, where the stress is 100% of its highest.", "pure_host_peak_stress_on_the_same_k_points_GPa": {"r2SCAN": 31.6, "PBEsol": 30.1, "RPBE": 27.4}, "change_from_the_pure_host_percent": {"r2SCAN": -19.5, "PBEsol": -20.7, "RPBE": -20.3}, "agreement_on_the_change": "The methods agree on the sign. They span 1.2 percentage points, or 6% of their mean size.", "unstrained_crystal": {"space_group": "Pm-3m (221)", "conventional_cell_to_which_the_indices_refer_as_a_mean_over_the_supercell": {"r2SCAN": {"a_ang": 3.134}, "PBEsol": {"a_ang": 3.114}, "RPBE": {"a_ang": 3.16}}, "volume_that_the_guest_adds_good_to_about_1_r2SCAN_ang3": -4.1, "structure_r2SCAN": {"cell_ang": [[0.0, 6.268, 0.0], [6.268, 0.0, 0.0], [0.0, 0.0, -6.268]], "atoms_ang": ["Mo 1.569 4.699 -4.699", "Mo 4.699 1.569 -4.699", "Mo 0.000 0.000 -3.134", "Mo 1.569 1.569 -1.569", "Mo 3.134 0.000 0.000", "Mo 0.000 3.134 0.000", "Mo 1.569 1.569 -4.699", "Mo 3.134 3.134 -3.134", "Mo 4.699 1.569 -1.569", "Mo 1.569 4.699 -1.569", "Mo 3.134 3.134 0.000", "Mo 4.699 4.699 -4.699", "Mo 0.000 3.134 -3.134", "Mo 3.134 0.000 -3.134", "Mo 4.699 4.699 -1.569", "Ni 0.000 0.000 0.000"]}}, "path_r2SCAN": {"columns": ["strain_percent", "stress_GPa", "energy_meV_per_atom", "volume_change_percent", "strain_along_x_percent", "strain_along_y_percent", "the_Mo–Mo_bond_that_stretches_most_ang"], "rows": ["0.0 | 0.02 | 0.0 | 0.0 | 0.0 | 0.0 | 3.139", "1.0 | 3.44 | 1.6 | 0.4 | -0.3 | -0.3 | 3.173", "2.5 | 8.21 | 10.0 | 1.1 | -0.7 | -0.7 | 3.224", "5.0 | 15.1 | 37.7 | 2.2 | -1.4 | -1.4 | 3.309", "7.5 | 20.5 | 79.2 | 3.1 | -2.1 | -2.1 | 3.394", "10.0 | 24.4 | 130.8 | 4.0 | -2.8 | -2.8 | 3.476", "11.2 | 25.3 | 158.9 | 4.2 | -3.2 | -3.2 | 3.518", "12.5 | 25.4 | 187.4 | 4.3 | -3.7 | -3.7 | 3.561", "13.8 | 24.7 | 215.3 | 4.3 | -4.2 | -4.2 | 3.599", "15.0 | 23.8 | 241.7 | 4.3 | -4.8 | -4.8 | 3.62"]}, "path_PBEsol_strain_percent_and_stress_GPa": "0.0 0.0; 1.0 3.32; 2.5 7.94; 5.0 14.6; 7.5 19.8; 10.0 23.2; 11.2 23.9; 12.5 23.7; 15.0 20.5", "path_RPBE_strain_percent_and_stress_GPa": "0.0 -0.01; 1.0 3.04; 2.5 7.24; 5.0 13.3; 7.5 17.9; 10.0 21.0; 11.2 21.7; 11.9 21.8; 12.5 21.7; 13.1 21.4; 13.8 20.9; 15.0 19.7", "at_the_highest_stress_r2SCAN": {"space_group": "P4/mmm (123)", "stresses_xx_yy_zz_yz_xz_xy_GPa_tension_positive": [0.0, 0.0, 25.4, 0.0, 0.0, 0.0], "bonds_in_the_cell_with_their_lengths_unstrained_and_here_ang": ["4 Mo–Mo: 3.14 to 3.56", "2 Mo–Ni: 3.13 to 3.53", "6 Mo–Mo: 3.13 to 3.53", "4 Mo–Mo: 3.13 to 3.49", "8 Mo–Mo: 2.71 to 2.79", "8 Mo–Mo: 2.71 to 2.77", "16 Mo–Mo: 2.72 to 2.78", "4 more sets", "12 Mo–Mo: 3.13 to 3.02", "4 Mo–Ni: 3.13 to 3.02", "8 Mo–Mo: 3.14 to 3.00"], "structure": {"cell_ang": [[0.0, 6.037, 0.0], [6.037, 0.0, 0.0], [0.0, 0.0, -7.052]], "atoms_ang": ["Mo 1.498 4.539 -5.272", "Mo 4.539 1.498 -5.272", "Mo 0.000 0.000 -3.526", "Mo 1.498 1.498 -1.780", "Mo 3.018 0.000 0.000", "Mo 0.000 3.018 0.000", "Mo 1.498 1.498 -5.272", "Mo 3.018 3.018 -3.526", "Mo 4.539 1.498 -1.780", "Mo 1.498 4.539 -1.780", "Mo 3.018 3.018 0.000", "Mo 4.539 4.539 -5.272", "Mo 0.000 3.018 -3.526", "Mo 3.018 0.000 -3.526", "Mo 4.539 4.539 -1.780", "Ni 0.000 0.000 0.000"]}}, "run_times": ["r²SCAN relaxation of the crystal, in VASP, 2 runs (1 atoms): 29 to 178 s each on 16 vCPUs (AMD EPYC).", "r²SCAN relaxations of the crystal with its guest, in VASP (16 atoms): 2,581 s on 32 vCPUs (AMD EPYC).", "r²SCAN relaxations along the path, in VASP, 4 runs (16 atoms): 1,581 to 1,678 s each on 32 vCPUs (AMD EPYC).", "r²SCAN relaxations along the path, in VASP, 2 runs (1 atoms): 404 to 839 s each on 16 vCPUs (AMD EPYC).", "r²SCAN phonons and stiffness of the unstrained crystal, in VASP (32 atoms): 2,504 s on 32 vCPUs (Intel Xeon).", "r²SCAN phonons and stiffness of the strained crystal, in VASP (32 atoms): 2,670 s on 32 vCPUs (Intel Xeon).", "r²SCAN single point at the peak, and a trial of moments, in VASP (16 atoms): 2,270 s on 32 vCPUs (AMD EPYC).", "PBEsol relaxation of the crystal, in VASP (16 atoms): 354 s on 32 vCPUs (AMD EPYC).", "PBEsol relaxations along the path, in VASP, 3 runs (16 atoms): 571 to 1,494 s each on 32 vCPUs (AMD EPYC).", "PBEsol relaxation of the crystal, in VASP (1 atoms): 20 s on 16 vCPUs (AMD EPYC).", "PBEsol relaxations along the path, in VASP (1 atoms): 135 s on 16 vCPUs (AMD EPYC).", "RPBE relaxation of the crystal, in VASP (16 atoms): 431 s on 32 vCPUs (Intel Xeon).", "RPBE relaxations along the path, in VASP, 4 runs (16 atoms): 967 to 1,869 s each on 32 vCPUs (AMD EPYC, Intel Xeon).", "RPBE relaxation of the crystal, in VASP (1 atoms): 20 s on 16 vCPUs (AMD EPYC).", "RPBE relaxations along the path, in VASP (1 atoms): 184 s on 16 vCPUs (AMD EPYC)."]}